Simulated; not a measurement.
{"reaction": "SiH2I2 + Si2H6 → SiH3SiH2I + SiH3I", "what": "Silylation in the gas: I on Si changes places with SiH3 on the Si of Si2H6.", "about": "One reaction of two uncharged molecules in the gas. The first is a precursor for atomic layer or chemical vapour deposition, a fragment of one or the product of its earlier exchanges, and the other a co-reactant, etchant, by-product or radical that it may meet. Such reactions run where doses overlap, and are only analogues of those on a surface. The reaction was listed by rule, so the same pair may react faster in another way, and its molecules may never have been made. Each is taken as a monomer, though some, such as BH3 and many of Al's, dimerise. Formulas show which atoms are joined, and no multiple bonds.", "method": {"program": "PySCF 2.15.1, in Gaussian basis sets with density fitting. Elements beyond Kr have scalar-relativistic core potentials, and lighter ones no relativity.", "search": "The learned potential OrbMol-v2 searched each molecule's shapes, conformers and spins. It sought the path from random guesses with the bonds half made, and by drawing the free molecules together, and followed each saddle down on both sides. Isomers of one complex are taken to interconvert freely.", "structures": "The lowest few forms of each molecule and the lowest path's saddles were relaxed in ωB97X-D3(BJ), in def2-TZVP with def2-SVP on C and H. So were that path's intermediates, and the reactants' complex and the deepest one where the potential binds them by over 34 kJ/mol, in one whole spin. That functional also gave the harmonic vibrations (by finite differences), the dipoles, the Mayer bond orders and the Hirshfeld charges, whose free atoms are spherical, spin-restricted Hartree–Fock ones.", "energies": "Single points on those structures in def2-TZVPD, with no counterpoise correction. ωB97M-V is the main method, and each molecule has the spin that is lowest in it. Open shells are unrestricted, and so is a singlet saddle, pair's complex or molecule with a partly filled d shell, where ωB97X-D3(BJ) finds that lower. Those states were tested for stability only in that functional, from which the others start. The d⁰ molecules of Cr, Ru and Os were tested too, unless a doubt says otherwise, but are taken as open shells only where all four functionals prefer that by 8 kJ/mol or more, since exact exchange favours it. Other singlet molecules are restricted and untested. r²SCAN has no exact exchange, and usually puts barriers too low. Spin–orbit coupling is left out, but for the levels of free O, OH and halogen atoms, which are from separate first-order PBE0 runs in our DFT code.", "CCSD(T)": "On restricted Hartree–Fock orbitals with a frozen core, in def2-TZVPP, plus MP2's change on going to def2-QZVPP. It isn't extrapolated to a complete basis. Transition metals' outer s and p shells, and the d shells of Ga to Br and In to I, are correlated in these valence bases with no counterpoise correction, which overbinds their saddles and complexes (by up to 26 kJ/mol, or 39%, in a few tests in MP2).", "thermal_terms": "Ideal gases at 1 bar, of rigid rotors with unscaled harmonic vibrations, each in one conformer. The entropy of modes under about 100 cm⁻¹ is damped by Grimme's formula. All the methods share these terms.", "rates": "Transition-state theory from the free reactants over each saddle, with Eckart's tunnelling. That is in series with their meeting, as hard spheres 5 Å across, and with the products' parting, by detailed balance with such a meeting (or for a single product, with its falling apart at kT/h). They're forward rates, in the limit of high pressure, with any complex in a steady state. An error of 10 kJ/mol changes one eightfold at 300 °C. The shared entropies' error can be tenfold too, and isn't in the spread."}, "known_errors": ["Against measurements on small molecules, ωB97M-V missed three of our five marks. Its reaction enthalpies are off by 7 kJ/mol on average (8%) in 27 cases with no transition metal, which passed, and by 20 (24%) in 14 with one, which missed. Its 16 rates of abstraction are off threefold on average, which passed. Its 12 other rates are off twentyfold, and their changes between like cases by 106%, which missed. The worst are its only two of transition metals: Ti(NMe2)4 with NH3 is ten million times too slow, for no known reason, and Fe(CO)4 with H2, which changes spin, 20,000 times too fast. Its 20 activation energies are off by 7 kJ/mol (42%), which missed. In that order CCSD(T), which lacks that Ti case, is off by 6%, 16%, elevenfold, eightfold and 21%. Four more cases have no calculated rate. Nearly all the rates are of silanes and germanes, and none is of Mo, W, Ru, Rh or Ir, nor of an exchange between centres, a silylation, an addition to an oxo or a transfer of O.", "In 47 random cases with a rate, most of them small, a separate search from other random starts gave one over ten times higher in 1 (2%), by 300,000 times, and over ten times lower in 2.", "DFT refines only the potential's lowest saddle for a stage, unless that fails. "], "molecules": {"SiH2I2": {"spin": "singlet", "reacting_bonds": ["Si–I 2.41 Å, order 1.18"], "charges_e": ["Si +0.24"], "dipole_D": 0.84, "symmetry_number": 2}, "Si2H6": {"spin": "singlet", "reacting_bonds": ["Si–Si 2.33 Å, order 0.95"], "charges_e": ["Si +0.20"], "dipole_D": 0.0, "symmetry_number": 6}, "SiH3SiH2I": {"spin": "singlet", "reacting_bonds": ["Si–Si 2.32 Å, order 0.94"], "charges_e": ["Si +0.19"], "dipole_D": 1.35, "symmetry_number": 1}, "SiH3I": {"spin": "singlet", "reacting_bonds": ["Si–I 2.42 Å, order 1.14"], "charges_e": ["Si +0.28"], "dipole_D": 1.18, "symmetry_number": 3}}, "reaction_enthalpy_at_298_K_kJ_mol": {"ωB97M-V": -3.3, "PW6B95-D3(BJ)": -2.1, "PBE0-D3(BJ)": -2.5, "r²SCAN-D4": -1.8, "CCSD(T)": -2.8, "range": "1.5 kJ/mol, of values near zero", "signs": "too near zero to tell"}, "of_which_zero_point_kJ_mol": 0.8, "reaction_entropy_at_298_K_J_mol_K": 11.3, "ωB97M-V_reaction_free_energy_at_1_bar_kJ_mol": {"100 °C": -7.5, "200 °C": -8.6, "300 °C": -9.6, "400 °C": -10.6}, "paths": [{"whole_spin": "singlet", "tries": 192, "path": "The lowest found. A lower one may exist.", "stages": [{"saddle_between": "the reactants' complex and the products' complex, by descents in DFT", "imaginary_mode_cm-1": "246i", "enthalpy_over_the_free_reactants_at_298_K_kJ_mol": {"ωB97M-V": 216.6, "PW6B95-D3(BJ)": 191.6, "PBE0-D3(BJ)": 190.3, "r²SCAN-D4": 201.3, "CCSD(T)": 228.6, "range": "38.3 kJ/mol, 19% of their mean size", "signs": "agree"}, "of_which_zero_point_kJ_mol": 7.2, "entropy_at_298_K_J_mol_K": -165.2, "parting": ["Si–I 2.75 Å, order 0.61", "Si–Si 2.50 Å, order 0.51"], "forming": ["Si–Si 2.52 Å, order 0.54", "Si–I 2.91 Å, order 0.42"], "other_bonds_between_the_two": ["Si–Si 2.71 Å, order 0.35"], "charge_on_the_first_reactants_atoms_e": -0.19, "structure_Å": "I 0.00 0.00 0.00; Si 0.34 0.08 -2.73; H 1.52 0.91 -2.49; H 0.50 -1.38 -2.74; I 0.13 0.50 -5.20; Si -2.18 0.14 -2.75; H -3.00 0.51 -1.56; H -2.81 0.62 -3.99; H -1.96 -1.32 -2.70; Si -1.09 2.12 -1.67; H -1.89 2.70 -2.80; H -1.82 2.47 -0.44; H 0.26 2.67 -1.81"}]}], "rates": {"°C": [100, 200, 300, 400], "log10_rate_constant_cm3_per_molecule_and_s": {"ωB97M-V": [-45.4, -38.8, -34.5, -31.5], "PW6B95-D3(BJ)": [-41.9, -36.1, -32.2, -29.5], "PBE0-D3(BJ)": [-41.7, -35.9, -32.1, -29.4], "r²SCAN-D4": [-43.2, -37.1, -33.1, -30.3], "CCSD(T)": [-47.1, -40.1, -35.6, -32.4], "range": [5.4, 4.2, 3.5, 3.0]}, "ωB97M-V_log10_chance_per_collision": [-35.9, -29.4, -25.1, -22.1], "ωB97M-V_limited_at_300_°C_by": "a saddle", "ωB97M-V_tunnelling_factor_at_the_highest_saddle": [1.0, 1.0, 1.0, 1.0]}, "run_times": ["search over shapes, conformers and spins, with the learned potential OrbMol-v2, 4 runs (5 to 8 atoms): 12 to 16 s each on 4 vCPUs (AMD EPYC, Intel Xeon).", "ωB97X-D3(BJ) relaxations and vibrations, and single points in four functionals, in PySCF, 4 runs (5 to 8 atoms): 50 to 202 s each on 4 vCPUs (AMD EPYC).", "search for a reaction's path, with the learned potential OrbMol-v2, 2 runs (13 atoms): 263 to 589 s each on 16 vCPUs (AMD EPYC).", "ωB97X-D3(BJ) saddle search and vibrations, and single points in four functionals, in PySCF (13 atoms): 2,072 s on 8 vCPUs (Intel Xeon).", "CCSD(T) in a triple-zeta basis, and MP2 in that and a quadruple-zeta one, in PySCF (13 atoms): 1,515 s on 16 vCPUs (AMD EPYC).", "CCSD(T) in a triple-zeta basis, and MP2 in that and a quadruple-zeta one, in PySCF, 2 runs (5 to 8 atoms): 122 to 237 s each on 8 vCPUs (AMD EPYC).", "CCSD(T) in a triple-zeta basis, and MP2 in that and a quadruple-zeta one, in PySCF, 2 runs (5 to 8 atoms): 39 to 59 s each on 4 vCPUs (AMD EPYC)."]}